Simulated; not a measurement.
{"formula": "Ra2RuF8", "space_group": "C2/m", "property": "a calculation that gave no result", "of": {"calculation": "magnetocrystalline anisotropy", "settings": {"functional": "r2SCAN", "self-consistent": false}}, "method": {"name": "magnetocrystalline anisotropy, for the crystal as relaxed in r²SCAN", "program": "dft"}, "notes": ["The remaining notes are on the crystal's structure and ground state.", "Nearly all the compounds of Ra from which the hull is built are copies of like elements' compounds, so a missing competing phase is likelier than usual.", "The magnetic orders were compared without spin–orbit coupling, which is strong on Ru, and can change which is lowest.", "r²SCAN can choose the wrong magnetic order, or give one to a crystal that really has none."], "caution": "The crystal's structure or ground state is in some doubt; see the notes after the results.", "structure": {"cell": {"a": 10.957, "b": 8.15, "c": 5.064, "beta": 109.93}, "sites": [["Ra", "4i", 0.3338, 0, 0.6398], ["Ru", "2a", 0, 0, 0], ["F", "4i", 0.1039, 0, 0.7739], ["F", "4i", 0.4103, 0, 0.1948], ["F", "8j", 0.1154, 0.1665, 0.2384]], "relaxed_in": "r²SCAN", "starting_structure": "a guess, made by putting other elements into another crystal's structure, with its cell estimated from like compounds, by learned potentials and a fit to DFT's volumes"}, "ground_state": {"method": "r²SCAN", "program": "dft", "energy_above_hull_meV_per_atom": 47, "magnetic_order": "antiferromagnetic", "kind_of_order_is_decided_in_this_method": false}, "notes_on_the_results": {"notes": ["The anisotropy is not settled, since second variation couldn't be solved, and self-consistent runs alone aren't made for an order of so low a symmetry. The finest k-mesh has 45 points, with a smearing of 0.05 eV.", "The remaining notes are on the crystal's structure and ground state.", "The magnetic order is undecided, since the lowest states are too close to rank with confidence.", "The gap depends on the order: in r²SCAN and on the same k-points, another state, with a net moment of 2.0 μB per formula unit, has a gap that is 0.06 eV narrower.", "Without a U, the gap in r²SCAN of a compound with moments on an open d shell can be several times too narrow."]}, "run_times": {"this_calculation": ["r²SCAN single point with force-theorem magnetic anisotropy, stopped by an error (22 atoms, 45 k-points, spin-polarised): 1.8 min on 16 vCPUs (Intel Xeon).", "r²SCAN single point (22 atoms, 45 k-points, spin-polarised): 37 s on 16 vCPUs (Intel Xeon).", "pymatgen, Ewald sums of magnetic dipoles: 1 s on 4 vCPUs (AMD EPYC).", "Together these used 39 vCPU-minutes."]}}